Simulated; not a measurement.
{"material": "amorphous Si₄₈Al₄₃Sc₉ oxide", "family": "silicate, aluminate and oxynitride glasses", "design": {"Al": 43, "Mg": 0, "Sr": 0, "La": 0, "Y": 0, "Sc": 9, "Ta": 0, "Ti": 0, "nitrogen": 0}, "nominal_atomic_percent": {"Si": 17.52, "Al": 15.69, "Sc": 3.29, "O": 63.5}, "method": "One small cell of this glass, which a learned potential quenched from the melt. r²SCAN in the DFT code relaxed the atoms without spin, in a cell whose volume the potential had set, and HSE06 was run on the result. A gap lies between a cell's highest filled and lowest empty levels at Γ, so tail and defect states count. The formation energy is from the elements' crystals and O₂ and N₂ molecules, with no correction. The quench is many orders of magnitude faster than any real melt's, and the glass has no hydrogen or pores, so a deposited film may be denser or lighter. This composition may crystallise or unmix when it is really melted.", "check_against_measurements": "None of these values has been checked against measurements.", "atoms_in_the_cell": {"Al": 12, "O": 49, "Sc": 2, "Si": 14}, "shows_crystalline_order": false, "formation_energy_ev_per_atom": -3.03, "r2scan_gap_ev": 4.735, "hse06_gap_ev": 5.983, "relaxation": {"converged": true, "steps": 7, "energy_change_ev": -0.081, "largest_force_left_ev_per_angstrom": 0.016}, "structure_from_the_learned_potential": {"cubic_cell_side_angstrom": 10.112, "positions_angstrom": {"Al": [[0.063, 4.904, 3.005], [5.423, 6.555, 2.87], [7.873, 5.776, 1.8], [7.185, 8.825, 1.668], [2.952, 5.38, 8.63], [5.42, 3.961, 10.053], [4.188, 1.833, 5.658], [8.276, 3.342, 0.674], [9.24, 7.301, 5.917], [3.301, 8.985, 2.136], [0.454, 7.015, 1.486], [6.237, 0.742, 3.381]], "O": [[7.924, 8.885, 0.124], [1.716, 2.21, 8.851], [5.881, 3.874, 8.407], [7.537, 1.786, 0.738], [4.991, 2.345, 0.438], [1.087, 7.727, 10.063], [0.388, 7.838, 4.889], [9.597, 5.783, 6.753], [9.39, 6.501, 2.774], [1.265, 4.894, 8.829], [8.87, 4.039, 2.201], [6.643, 7.192, 1.77], [9.471, 3.316, 9.557], [3.093, 2.232, 4.405], [5.945, 0.059, 1.719], [6.917, 4.556, 0.691], [8.307, 0.198, 8.13], [9.134, 6.302, 0.379], [9.65, 8.221, 7.443], [3.607, 8.265, 0.621], [6.642, 8.1, 7.978], [2.963, 3.272, 2.033], [0.227, 3.304, 7.018], [5.972, 0.227, 9.245], [5.91, 5.776, 6.638], [5.321, 2.275, 3.139], [6.629, 5.346, 3.351], [2.906, 7.098, 8.437], [1.453, 5.398, 1.821], [4.915, 8.041, 5.944], [0.195, 0.077, 3.669], [3.653, 4.592, 7.289], [7.55, 7.49, 5.598], [5.096, 0.29, 4.808], [8.176, 3.873, 5.579], [7.712, 9.39, 3.277], [4.574, 8.216, 3.327], [2.44, 9.735, 8.923], [3.339, 0.594, 2.338], [3.383, 1.182, 7.019], [3.963, 5.716, 2.564], [1.612, 8.278, 2.533], [8.778, 10.022, 5.69], [0.437, 4.493, 4.616], [5.379, 3.195, 5.845], [2.657, 9.187, 4.733], [3.735, 4.87, 0.116], [0.77, 0.467, 7.163], [7.761, 1.578, 3.926]], "Sc": [[9.998, 6.558, 8.773], [6.843, 3.579, 4.233]], "Si": [[9.472, 9.84, 7.141], [2.577, 8.248, 9.508], [3.646, 2.078, 2.911], [5.225, 4.357, 7.042], [4.276, 8.947, 4.8], [7.214, 9.354, 8.872], [3.018, 4.822, 1.662], [8.744, 0.253, 4.13], [0.613, 3.377, 8.585], [6.28, 7.348, 6.559], [1.176, 8.892, 4.018], [2.133, 0.89, 7.967], [6.076, 1.179, 0.449], [9.66, 4.317, 5.954]]}}, "structure_relaxed_by_dft": {"cubic_cell_side_angstrom": 10.112, "positions_angstrom": {"Al": [[0.085, 4.896, 3.01], [5.442, 6.551, 2.881], [7.878, 5.753, 1.813], [7.174, 8.825, 1.656], [2.947, 5.369, 8.626], [5.427, 3.953, 10.05], [4.165, 1.853, 5.667], [8.282, 3.333, 0.684], [9.236, 7.316, 5.926], [3.299, 8.996, 2.129], [0.469, 6.991, 1.471], [6.229, 0.767, 3.368]], "O": [[7.914, 8.876, 0.114], [1.695, 2.202, 8.835], [5.913, 3.886, 8.41], [7.533, 1.781, 0.745], [4.98, 2.337, 0.411], [1.111, 7.698, 10.062], [0.396, 7.855, 4.907], [9.595, 5.789, 6.756], [9.414, 6.495, 2.761], [1.257, 4.893, 8.827], [8.878, 4.048, 2.208], [6.653, 7.185, 1.772], [9.453, 3.336, 9.542], [3.06, 2.225, 4.42], [5.939, 0.06, 1.713], [6.911, 4.544, 0.716], [8.316, 0.229, 8.153], [9.152, 6.278, 0.373], [9.622, 8.224, 7.457], [3.617, 8.278, 0.619], [6.653, 8.124, 7.95], [2.946, 3.269, 2.055], [0.209, 3.305, 7.009], [5.969, 0.231, 9.237], [5.886, 5.785, 6.646], [5.307, 2.292, 3.142], [6.641, 5.346, 3.374], [2.959, 7.089, 8.433], [1.47, 5.4, 1.818], [4.917, 8.051, 5.933], [0.191, 0.087, 3.693], [3.642, 4.544, 7.305], [7.545, 7.449, 5.576], [5.088, 0.3, 4.79], [8.196, 3.925, 5.527], [7.728, 9.384, 3.259], [4.562, 8.216, 3.327], [2.42, 9.724, 8.911], [3.329, 0.599, 2.344], [3.385, 1.179, 7.032], [3.996, 5.697, 2.554], [1.619, 8.294, 2.55], [8.745, 9.968, 5.698], [0.479, 4.509, 4.62], [5.369, 3.21, 5.85], [2.66, 9.211, 4.745], [3.739, 4.857, 0.11], [0.762, 0.462, 7.128], [7.757, 1.568, 3.948]], "Sc": [[9.989, 6.551, 8.778], [6.835, 3.585, 4.256]], "Si": [[9.458, 9.836, 7.151], [2.594, 8.236, 9.496], [3.631, 2.078, 2.933], [5.22, 4.355, 7.061], [4.274, 8.962, 4.795], [7.214, 9.369, 8.863], [3.03, 4.819, 1.657], [8.734, 0.24, 4.14], [0.596, 3.374, 8.58], [6.279, 7.35, 6.55], [1.181, 8.904, 4.034], [2.118, 0.884, 7.957], [6.073, 1.184, 0.438], [9.68, 4.338, 5.943]]}}, "run_times": ["a learned potential's quench at 7 K/ps in LAMMPS, 4 melts to a run, 4 runs (400 atoms): 2,772 to 3,060 s each on 4 vCPUs (AMD EPYC, Intel Xeon).", "a learned potential's quench of 6 small cells in LAMMPS (82 atoms): 163 s on 4 vCPUs (AMD EPYC).", "r²SCAN relaxation, 6 runs (77 to 82 atoms): 18 to 94 s each on 16 vCPUs (AMD EPYC, Intel Xeon).", "r²SCAN single point, 6 runs (77 to 82 atoms): 5 to 11 s each on 16 vCPUs (AMD EPYC, Intel Xeon).", "HSE06 single point, 6 runs (77 to 82 atoms): 12 to 25 s each on 16 vCPUs (AMD EPYC, Intel Xeon)."]}